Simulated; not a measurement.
{"formula": "Pt7SnP2", "space_group": "I4/mmm", "property": "electric field gradients and quadrupole couplings", "method": {"name": "r²SCAN", "program": "dft", "known_error": "In our tests on 74 crystals, 83 quadrupole couplings of various elements lay typically 10% from the measured ones, and within 25% four times in five, though small ones can be far off."}, "notes": ["The gradients are for atoms at rest. Vzz is the tensor's principal value of largest size. A site's number counts its element's sites in the structure's order.", "Spin–orbit coupling is left out, which can move the gradients at and beside Pt and Sn. In our tests it moved some heavy elements' by next to nothing, and Bi's in Bi₂Se₃ by over half."], "caution": "Some of these results are doubtful; see the notes after them.", "values": {"sites": {"Pt1": {"Vzz_1e21_V_per_m2": null}, "Pt2": {"Vzz_1e21_V_per_m2": null}, "Pt3": {"Vzz_1e21_V_per_m2": null}, "Sn": {"Vzz_1e21_V_per_m2": 5.96, "asymmetry": 0.0}, "P": {"Vzz_1e21_V_per_m2": -0.23, "asymmetry": 0.0, "Vzz_axis": "along c"}}}, "structure": {"cell": {"a": 3.925, "c": 20.52}, "sites": [["Pt", "2a", 0, 0, 0], ["Pt", "4d", 0, 0.5, 0.25], ["Pt", "8g", 0, 0.5, 0.1054], ["Sn", "2b", 0, 0, 0.5], ["P", "4e", 0, 0, 0.174]], "relaxed_in": "r²SCAN", "starting_structure": "a guess, made by putting other elements into a known structure and scaling its cell"}, "ground_state": {"method": "r²SCAN", "program": "dft", "energy_above_hull_meV_per_atom": 67, "magnetic_order": "none"}, "notes_on_the_results": {"notes": ["In 10²¹ V/m², Vzz comes out as −8.92 (asymmetry 0.00) at Pt1, +4.93 (asymmetry 0.00) at Pt2 and +7.59 (asymmetry 0.09) at Pt3. That isn't given as a value, since it's what is left of large parts that cancel, on which our codes have disagreed.", "At P, a coarser mesh of k-points changes the gradient by 8%.", "By Löwdin's projections, P's p orbital along the axis of Vzz holds 1.20 electrons, and the two across it 1.18 each on average. These counts move charge from anions to cations, so they compare only between sites with like neighbours, and to about 0.03 electron. In our tests an imbalance of under 0.2 electron followed the gradient poorly.", "At Sn, a coarser mesh of k-points may change the gradient by up to a quarter, or by 0.04 × 10²¹ V/m² where it is small.", "The remaining notes are on the crystal's structure and ground state.", "Spin–orbit coupling takes the ground state's density of states at the Fermi level from 0.22 to 0.30 per eV per atom."]}, "run_times": {"this_property": ["r²SCAN single point with electric field gradients (10 atoms, 2,700 k-points): 16 s on 16 vCPUs (AMD EPYC).", "r²SCAN single point with electric field gradients (10 atoms, 1,152 k-points): 18 s on 4 vCPUs (AMD EPYC).", "r²SCAN single point (10 atoms, 675 k-points): 13 s on 4 vCPUs (AMD EPYC).", "Together these used 6.3 vCPU-minutes."]}}